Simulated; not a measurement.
{"subject": "Diffusion of P along the coincidence interface of Rh(111) with β-Si3N4(0001)", "series": ["Solutes and the host's own atoms diffusing along the coincidence interface of Rh(111) with β-Si3N4(0001), in which the moving element changes", "Diffusion of P along interfaces of Rh (fcc), in which the liner or cap changes"], "method": "Plane-wave PAW r²SCAN, at a cutoff of 510 eV, with no spin–orbit coupling, zero-point energy, tunnelling or entropy. The periodic cell has 293 sites and one defect, 13.4 Å from its images. Its size is fixed, as are the atoms at its second interface, 10.7 Å away through the Rh and 12.0 Å on the other side. The perfect crystal's cell has 108 sites, and meshes that are about as dense. A learned potential proposed the defect's forms and the hops between them, some of several atoms at once, from 4.4 Å into the Rh, where heights are negative, to 1.0 Å beyond the interface. The guest wasn't tried on the sites of the Si3N4 or inside that, where it may lie lower. An optimiser of ours then relaxed on r²SCAN's forces the forms that might be lowest, and the forms and saddles of the lowest routes, aiming at 0.03 eV/Å, on 2 k-points and with a Gaussian smearing of 0.25 eV. Those runs had no spin. It passed by those of the host's hops that the potential, corrected by the case's DFT results, put about 0.3 eV or more under their route's top. Hops in which atoms pass from site to site in a ring round the cell were left out. Each relaxed hop was traced from end to end, in steps that move no atom by more than about 1 Å, so a short one may have no points but its ends and its top. No frequencies were calculated. Each energy is a single point on 19 k-points, with a search for lower electronic states, extrapolated from a smearing of 0.15 eV. There the program solves a few k-points and interpolates to the rest, and the search's trials take a coarser mesh. The other methods are such single points on r²SCAN's deciding structures, on 19 k-points, scaled to their own volume of Rh: PBEsol (480 eV, lengths × 0.9943) and RPBE (480 eV, lengths × 1.0142). Lengths, charges and moments are r²SCAN's. A route is a chain of hops that carries P on without end, at least partly along the named direction, and its migration barrier is its highest point over that defect's lowest form. A guest and its vacancy or extra atom travel together, within about half the cell's width, so routes on which they part are left out. Each activation energy counts from the lowest state in its own cell, so where the interface binds the mover it can have a higher one than the crystal and still carry more. An activation energy adds the cost of forming that defect from the lowest state of P in the same cell, with the host's atoms taken from or given to the perfect crystal.", "known_errors": "In random cases without a gap, a second search, twice as hard and on another potential, changed the easiest direction's value by 0.03 eV on average (2% of the mean value), and by over 0.1 eV in 4 of 32, and the other direction's by 0.02 eV on average (1% of the mean value), and by over 0.1 eV in 3 of 32. In tests, mostly of metals' grain boundaries, a new search in a cell of about twice the area changed the easiest direction's value by 0.15 eV on average (8% of the mean value), and by over 0.1 eV in 7 of 12, and the other direction's by 0.13 eV on average (6% of the mean value), and by over 0.1 eV in 3 of 11. One ordered boundary or interface at 0 K isn't a real one, which is more disordered and has many routes.", "lab_check": "This sort missed its lab check, of activation energies along wires' interfaces. Differences between liners or caps were off by 0.39 eV, or 128% of their measured size. Real liners and caps are often amorphous, and ours are crystals.", "clean_interface": {"method": "r²SCAN", "surface_cells_of_wire_and_partner": [25, 3], "angle_between_their_shortest_lattice_vectors_deg": 30.0, "wire_strain_percent": 0, "partner_principal_strains_percent": [2.0, 2.0], "wire_thickness_A": 10.7, "partner_thickness_A": 12.0, "wire_atoms_in_a_full_layer": 25, "wire_atoms_added_at_the_interface": 0, "wires_outer_layers": [{"atoms": 25, "spacing_from_the_partners_first_layer_A": 1.95}], "pairs_across_the_interface": {"Rh-N": {"shortest_A": 2.08, "within_2.56_A": {"pairs_per_nm2": 11.5, "mean_A": 2.2}}, "Rh-Si": {"shortest_A": 2.26, "within_3.04_A": {"pairs_per_nm2": 19.2, "mean_A": 2.67}}}, "work_of_separation_J_m2": 2.5, "work_of_parting_one_layer_within_the_wire_J_m2": 3.88, "found_by": "learned potentials' searches over translations and the number of the wire's atoms, with the lowest forms relaxed in r²SCAN. The orientation and termination were chosen, and the interface was kept sharp."}, "in_the_perfect_crystal": [{"defect": "P on a site", "searched": {"PET-MAD": {"starts": 5, "forms": 1}, "r²SCAN": {"forms": 1}}, "forms": [{"form": "A", "P": {"neighbours_A": {"Rh": [2.61, 2.62, 2.63, 2.64, 2.65, 2.67, 2.67, 2.68, 2.68, 2.7, 2.71, 2.71]}, "next_atom_beyond_those_A": 3.76, "Voronoi_volume_A3": 13.4, "from_the_nearest_Rh_site_A": 0.06, "Bader_charge_e": -0.1}, "over_the_lowest_form_eV": {"r²SCAN": 0.0}}], "lowest_form_over_the_lowest_state_of_P_here_eV": {"r²SCAN": 0.0, "PBEsol": 0.0, "RPBE": 0.0}}, {"defect": "P in place of Rh, with one Rh vacancy", "searched": {"PET-MAD": {"starts": 20, "forms": 6, "paths": 21}, "r²SCAN": {"forms": 1, "paths": 2, "further_tops_looked_at": 1}}, "forms": [{"form": "A", "P": {"neighbours_A": {"Rh": [2.26, 2.26, 2.27, 2.27]}, "next_atom_beyond_those_A": 3.0, "Voronoi_volume_A3": 16.0, "from_the_nearest_Rh_site_A": 1.33, "Bader_charge_e": 0.22}, "emptiest_Rh_site_before_it_was_emptied": {"neighbours_A": {"Rh": [2.69, 2.69, 2.69, 2.69, 2.69, 2.69, 2.69, 2.69, 2.69, 2.69, 2.69, 2.69]}, "next_atom_beyond_those_A": 3.8, "Voronoi_volume_A3": 13.7}, "nearest_atom_to_that_site_now_A": 1.35, "P_to_that_A": 1.35, "over_the_lowest_form_eV": {"r²SCAN": 0.0}}], "lowest_form_over_the_lowest_state_of_P_here_eV": {"r²SCAN": 1.33, "PBEsol": 1.72, "RPBE": 1.25}, "main_hops": [{"hop": 1, "between_forms": ["A", "A"], "atoms_that_move_A": [["Rh", 2.58], ["Rh", 2.58], ["P", 1.9]], "P_at_the_top": {"neighbours_A": {"Rh": [2.22, 2.33, 2.33, 2.41, 2.41, 2.62, 2.67, 2.68]}, "next_atom_beyond_those_A": 2.91, "Voronoi_volume_A3": 12.1, "Bader_charge_e": 0.1}, "top_over_its_two_ends_eV": {"r²SCAN": [0.75, 0.75]}, "top_over_the_lowest_form_eV": {"r²SCAN": 0.75}}], "lowest_route_in_any_direction": {"hops_in_a_repeat": 2, "repeat_A": 3.8, "highest_hop": 1, "migration_barrier_eV": {"r²SCAN": 0.75, "PBEsol": 0.79, "RPBE": 0.65}}}, {"defect": "P as an interstitial, or on a site beside an interstitial Rh atom", "searched": {"PET-MAD": {"starts": 41, "forms": 2, "paths": 21}, "r²SCAN": {"forms": 2, "paths": 3}}, "forms": [{"form": "A", "P": {"neighbours_A": {"Rh": [2.15, 2.15, 2.15, 2.15, 2.15, 2.15]}, "next_atom_beyond_those_A": 3.33, "Voronoi_volume_A3": 9.9, "from_the_nearest_Rh_site_A": 1.9, "Bader_charge_e": 0.57}, "over_the_lowest_form_eV": {"r²SCAN": 0.0}}, {"form": "B", "P": {"neighbours_A": {"Rh": [2.06, 2.06, 2.06, 2.06]}, "next_atom_beyond_those_A": 3.16, "Voronoi_volume_A3": 11.9, "from_the_nearest_Rh_site_A": 1.64, "Bader_charge_e": 0.93}, "over_the_lowest_form_eV": {"r²SCAN": 2.03}}], "lowest_form_over_the_lowest_state_of_P_here_eV": {"r²SCAN": 1.03, "PBEsol": 1.43, "RPBE": 0.8}, "main_hops": [{"hop": 1, "between_forms": ["A", "B"], "atoms_that_move_A": [["P", 1.64]], "P_at_the_top": {"neighbours_A": {"Rh": [2.03, 2.03, 2.03, 2.19]}, "next_atom_beyond_those_A": 2.81, "Voronoi_volume_A3": 11.4, "Bader_charge_e": 0.9}, "top_over_its_two_ends_eV": {"r²SCAN": [2.13, 0.11]}, "top_over_the_lowest_form_eV": {"r²SCAN": 2.13}}], "lowest_route_in_any_direction": {"hops_in_a_repeat": 2, "repeat_A": 2.69, "highest_hop": 1, "migration_barrier_eV": {"r²SCAN": 2.13, "PBEsol": 2.21, "RPBE": 1.97}}}], "at_the_interface": [{"defect": "P on a site", "searched": {"PET-MAD": {"starts": 34, "forms": 19}, "r²SCAN": {"forms": 1}}, "forms": [{"form": "A", "P": {"height_A": -1.34, "neighbours_A": {"Rh": [2.35, 2.35, 2.35, 2.42, 2.42, 2.43]}, "next_atom_beyond_those_A": 2.92, "Voronoi_volume_A3": 13.6, "from_the_nearest_Rh_site_A": 0.28, "Bader_charge_e": 0.1}, "over_the_lowest_form_eV": {"r²SCAN": 0.0}}], "lowest_form_over_the_lowest_state_of_P_here_eV": {"r²SCAN": 0.0, "PBEsol": 0.0, "RPBE": 0.0}}, {"defect": "P in place of Rh, with one Rh vacancy", "searched": {"PET-MAD": {"starts": 292, "forms": 324, "paths": 518}, "r²SCAN": {"forms": 24, "paths": 11, "further_tops_looked_at": 18}}, "forms": [{"form": "A", "P": {"height_A": -1.34, "neighbours_A": {"Rh": [2.31, 2.32, 2.32, 2.4, 2.43, 2.45]}, "next_atom_beyond_those_A": 2.93, "Voronoi_volume_A3": 13.6, "from_the_nearest_Rh_site_A": 0.28, "Bader_charge_e": 0.13}, "emptiest_Rh_site_before_it_was_emptied": {"height_A": -1.0, "neighbours_A": {"N": [2.08], "Si": [2.4], "Rh": [2.61, 2.62, 2.64, 2.64, 2.66, 2.71, 2.72, 2.73, 2.85]}, "next_atom_beyond_those_A": 3.29, "Voronoi_volume_A3": 12.8}, "nearest_atom_to_that_site_now_A": 1.89, "P_to_that_A": 4.76, "over_the_lowest_form_eV": {"r²SCAN": 0.0}}, {"form": "B", "P": {"height_A": -1.4, "neighbours_A": {"Rh": [2.23, 2.29, 2.31, 2.4, 2.42, 2.52, 2.75], "N": [2.74]}, "next_atom_beyond_those_A": 2.92, "Voronoi_volume_A3": 12.9, "from_the_nearest_Rh_site_A": 0.6, "Bader_charge_e": 0.17}, "emptiest_Rh_site_before_it_was_emptied": {"height_A": -1.0, "neighbours_A": {"N": [2.08], "Si": [2.4], "Rh": [2.61, 2.62, 2.64, 2.64, 2.66, 2.71, 2.72, 2.73, 2.85]}, "next_atom_beyond_those_A": 3.29, "Voronoi_volume_A3": 12.8}, "nearest_atom_to_that_site_now_A": 1.93, "P_to_that_A": 2.64, "host_atoms_well_off_their_sites": 1, "over_the_lowest_form_eV": {"r²SCAN": 1.43}}, {"form": "C", "P": {"height_A": -1.61, "neighbours_A": {"Rh": [2.19, 2.28, 2.28, 2.32, 2.33, 2.35]}, "next_atom_beyond_those_A": 3.04, "Voronoi_volume_A3": 13.3, "from_the_nearest_Rh_site_A": 1.52, "Bader_charge_e": 0.29}, "emptiest_Rh_site_before_it_was_emptied": {"height_A": -0.85, "neighbours_A": {"N": [2.11]}, "next_atom_beyond_those_A": 2.63, "Voronoi_volume_A3": 14.3}, "nearest_atom_to_that_site_now_A": 1.79, "P_to_that_A": 1.79, "host_atoms_well_off_their_sites": 3, "over_the_lowest_form_eV": {"r²SCAN": 1.52}}], "lowest_form_over_the_lowest_state_of_P_here_eV": {"r²SCAN": 0.84, "PBEsol": 0.73, "RPBE": 0.84}, "main_hops": [{"hop": 1, "between_forms": ["one that isn't listed", "one that isn't listed"], "atoms_that_move_A": [["Rh", 2.03]], "Rh_at_the_top": {"height_A": -1.2, "neighbours_A": {"P": [2.19], "Si": [2.27], "Rh": [2.41, 2.57, 2.77]}, "next_atom_beyond_those_A": 2.81, "Voronoi_volume_A3": 15.3, "Bader_charge_e": -0.44}, "top_over_the_lowest_form_eV": {"r²SCAN": 1.7}}, {"hop": 2, "between_forms": ["C", "B"], "atoms_that_move_A": [["P", 1.63]], "P_at_the_top": {"height_A": -1.47, "neighbours_A": {"Rh": [2.15, 2.21, 2.29, 2.29]}, "next_atom_beyond_those_A": 2.77, "Voronoi_volume_A3": 14.2, "Bader_charge_e": 0.24}, "top_over_its_two_ends_eV": {"r²SCAN": [0.22, 0.31]}, "top_over_the_lowest_form_eV": {"r²SCAN": 1.74}}], "lowest_route_along_[-101]": {"hops_in_a_repeat": 30, "repeat_A": {"[-101]": 6.72, "[1-21]": 11.64}, "highest_hop": 2, "migration_barrier_eV": {"r²SCAN": 1.74, "PBEsol": 2.15, "RPBE": 1.67}}, "lowest_route_along_[1-21]": {"hops_in_a_repeat": 30, "repeat_A": {"[-101]": 6.72, "[1-21]": 11.64}, "highest_hop": 2, "migration_barrier_eV": {"r²SCAN": 1.74, "PBEsol": 2.15, "RPBE": 1.67}}}, {"defect": "P as an interstitial, or on a site beside an interstitial Rh atom", "searched": {"PET-MAD": {"starts": 292, "forms": 97, "paths": 127}, "r²SCAN": {"forms": 9, "paths": 8, "further_tops_looked_at": 2}}, "forms": [{"form": "A", "P": {"height_A": -1.34, "neighbours_A": {"Rh": [2.38, 2.38, 2.38, 2.4, 2.41, 2.46]}, "next_atom_beyond_those_A": 2.83, "Voronoi_volume_A3": 13.7, "from_the_nearest_Rh_site_A": 0.29, "Bader_charge_e": 0.07}, "Rh_atom_farthest_off_a_site": {"height_A": 0.99, "neighbours_A": {"N": [2.02, 2.16, 2.19]}, "next_atom_beyond_those_A": 2.42, "Voronoi_volume_A3": 14.0, "from_the_nearest_Rh_site_A": 2.42}, "P_to_that_A": 4.98, "host_atoms_well_off_their_sites": 2, "over_the_lowest_form_eV": {"r²SCAN": 0.0}}, {"form": "B", "P": {"height_A": -1.71, "neighbours_A": {"Rh": [2.1, 2.16, 2.24, 2.35, 2.38, 2.49]}, "next_atom_beyond_those_A": 2.89, "Voronoi_volume_A3": 11.5, "from_the_nearest_Rh_site_A": 0.91, "Bader_charge_e": 0.31}, "Rh_atom_farthest_off_a_site": {"height_A": 0.18, "neighbours_A": {"N": [2.07, 2.29], "P": [2.1]}, "next_atom_beyond_those_A": 2.53, "Voronoi_volume_A3": 13.1, "from_the_nearest_Rh_site_A": 1.22}, "P_to_that_A": 2.1, "host_atoms_well_off_their_sites": 1, "over_the_lowest_form_eV": {"r²SCAN": 0.94}}, {"form": "C", "P": {"height_A": -1.9, "neighbours_A": {"Rh": [2.15, 2.16, 2.16, 2.21, 2.21, 2.21]}, "next_atom_beyond_those_A": 3.13, "Voronoi_volume_A3": 10.3, "from_the_nearest_Rh_site_A": 1.85, "Bader_charge_e": 0.35}, "over_the_lowest_form_eV": {"r²SCAN": 1.2}}], "lowest_form_over_the_lowest_state_of_P_here_eV": {"r²SCAN": 0.69, "PBEsol": 0.63, "RPBE": 0.7}, "main_hops": [{"hop": 1, "between_forms": ["C", "B"], "atoms_that_move_A": [["P", 1.81], ["Rh", 1.22]], "P_at_the_top": {"height_A": -1.73, "neighbours_A": {"Rh": [2.1, 2.16, 2.23, 2.34, 2.47, 2.55, 2.57]}, "next_atom_beyond_those_A": 2.92, "Voronoi_volume_A3": 11.4, "Bader_charge_e": 0.29}, "top_over_its_two_ends_eV": {"r²SCAN": [0.17, 0.44]}, "top_over_the_lowest_form_eV": {"r²SCAN": 1.38}}], "lowest_route_along_[-101]": {"hops_in_a_repeat": 8, "repeat_A": {"[-101]": 13.44, "[1-21]": 0.0}, "highest_hop": 1, "migration_barrier_eV": {"r²SCAN": 1.38, "PBEsol": 1.49, "RPBE": 1.11}}, "lowest_route_along_[1-21]": {"hops_in_a_repeat": 8, "repeat_A": {"[-101]": 6.72, "[1-21]": 11.64}, "highest_hop": 1, "migration_barrier_eV": {"r²SCAN": 1.38, "PBEsol": 1.49, "RPBE": 1.11}}}], "result": {"in the perfect crystal": {"carried_in_r²SCAN_by": "P in place of Rh, with one Rh vacancy", "activation_energy_eV": {"r²SCAN": 2.07, "PBEsol": 2.51, "RPBE": 1.9}}, "along [-101]": {"carried_in_r²SCAN_by": "P as an interstitial, or on a site beside an interstitial Rh atom", "activation_energy_eV": {"r²SCAN": 2.06, "PBEsol": 2.13, "RPBE": 1.8}}, "along [1-21]": {"carried_in_r²SCAN_by": "P as an interstitial, or on a site beside an interstitial Rh atom", "activation_energy_eV": {"r²SCAN": 2.06, "PBEsol": 2.13, "RPBE": 1.8}}, "segregation_energy_eV_negative_if_bound": {"r²SCAN": -1.88, "PBEsol": -1.8, "RPBE": -1.75}, "easiest_top_over_the_lowest_state_in_the_perfect_crystal_eV": {"r²SCAN": 0.18, "PBEsol": 0.33, "RPBE": 0.05}, "easiest_direction_less_the_perfect_crystal_eV": {"r²SCAN": -0.01, "PBEsol": -0.39, "RPBE": -0.1}, "agreement": "In PBEsol and RPBE the activation energy is lower along the interface. In r²SCAN the difference is within 0.05 eV of zero. They span 0.38 eV, or 97% of the largest.", "with_the_segregation_energy_counted": {"about": "That difference plus the segregation energy is the change in the activation energy of the flux of P, while it's dilute and in equilibrium with the perfect crystal. A strongly bound one soon fills its sites, and then gains less.", "easiest_direction_less_the_perfect_crystal_eV": {"r²SCAN": -1.89, "PBEsol": -2.18, "RPBE": -1.85}, "agreement": "The methods agree on the sign. In r²SCAN, PBEsol and RPBE that flux has a lower activation energy along the interface. They span 0.33 eV, or 15% of the largest."}, "log10_rates": {"about": "The common logarithm of (kT/h) exp(−E/kT), per second, with that activation energy as E. The prefactor is assumed, and entropies and correlation are left out, so it may be off by a few powers of ten.", "at_100_C": {"easiest direction": {"r²SCAN": -14.9, "PBEsol": -15.9, "RPBE": -11.4, "spread": 4.5}, "perfect crystal": {"r²SCAN": -15.1, "PBEsol": -21.0, "RPBE": -12.8, "spread": 8.2}}, "at_400_C": {"easiest direction": {"r²SCAN": -2.3, "PBEsol": -2.8, "RPBE": -0.3, "spread": 2.5}, "perfect crystal": {"r²SCAN": -2.4, "PBEsol": -5.6, "RPBE": -1.1, "spread": 4.5}}}}, "structures": {"of": "P as an interstitial, or on a site beside an interstitial Rh atom, at the interface, relaxed in r²SCAN", "cell_A": [[13.4368, 0.0, 0.0], [-6.7184, 11.6366, 0.0], [0.0, 0.0, 22.7301]], "interface_at_z_A": 11.37, "symbols": "Si Si Si N N N N Si Si Si N N N N Si Si Si N N N N Si Si Si N N N N Si Si Si N N N N Si Si Si N N N N Rh Rh Rh Rh Rh Rh Rh Rh Rh Rh Rh Rh Rh Rh Rh Rh Rh Rh Rh Rh Rh Rh Rh Rh Rh Si Si Si N N N N Si Si Si N N N N Si Si Si N N N N Si Si Si N N N N Si Si Si N N N N Si Si Si N N N N Si Si Si N N N N Si Si Si N N N N Si Si Si N N N N Si Si Si N N N N Si Si Si N N N N Si Si Si N N N N Si Si Si N N N N Si Si Si N N N N Si Si Si N N N N Si Si Si N N N N Si Si Si N N N N Si Si Si N N N N Rh Rh Rh Rh Rh Rh Rh Rh Rh Rh Rh Rh Rh Rh Rh Rh Rh Rh Rh Rh Rh Rh Rh Rh Rh Rh Rh Rh Rh Rh Rh Rh Rh Rh Rh Rh Rh Rh Rh Rh Rh Rh Rh Rh Rh Rh Rh Rh Rh Rh Rh Rh Rh Rh Rh Rh Rh Rh Rh Rh Rh Rh Rh Rh Rh Rh Rh Rh Rh Rh Rh Rh Rh Rh Rh Rh Rh Rh Rh Rh Rh Rh Rh Rh Rh Rh Rh Rh Rh Rh Rh Rh Rh Rh Rh Rh Rh Rh Rh Rh P", "lowest_form_A": [[5.54, 6.32, 21.01], [5.15, 9.35, 21.0], [2.75, 7.55, 20.96], [4.5, 7.74, 21.07], [11.21, 1.06, 20.9], [6.91, 1.42, 20.9], [2.03, 9.16, 20.9], [-1.2, 10.26, 21.0], [5.16, 1.6, 20.96], [-4.02, 11.43, 21.01], [-2.27, 11.63, 21.07], [4.49, 4.95, 20.89], [0.19, 5.29, 20.89], [2.04, 1.4, 20.89], [-1.2, 2.49, 20.96], [-1.53, 5.52, 21.01], [9.48, 3.67, 21.0], [-2.23, 3.91, 21.07], [-2.25, 8.87, 20.9], [6.88, 9.14, 20.9], [8.8, 5.27, 20.9], [7.87, 1.4, 22.33], [1.57, 10.0, 22.33], [10.71, 0.25, 22.33], [8.96, 0.0, 22.29], [2.17, 6.68, 22.28], [6.59, 6.1, 22.42], [4.6, 10.22, 22.42], [1.18, 5.32, 22.3], [1.52, 2.25, 22.3], [4.01, 4.08, 22.3], [2.24, 3.88, 22.2], [-4.73, 10.64, 22.42], [-0.17, 10.3, 22.42], [4.7, 2.54, 22.28], [7.78, 9.15, 22.37], [8.34, 6.04, 22.37], [-2.68, 8.09, 22.37], [-4.48, 7.76, 22.28], [9.01, 2.75, 22.42], [-0.16, 2.42, 22.28], [-1.86, 6.54, 22.42], [-5.71, 11.63, 1.37], [-0.47, 2.35, 1.54], [-1.8, 4.59, 1.66], [-3.11, 6.84, 1.65], [-4.36, 9.4, 1.65], [3.65, 0.03, 1.66], [2.27, 2.32, 1.72], [0.87, 4.64, 1.72], [-0.51, 6.89, 1.37], [-1.77, 9.26, 1.48], [-0.43, 11.61, 1.4], [4.92, 2.31, 1.54], [3.58, 4.69, 1.72], [2.26, 6.99, 1.54], [0.9, 9.22, 1.62], [8.96, 0.0, 1.68], [7.53, 2.38, 1.62], [6.22, 4.76, 1.37], [4.87, 7.02, 1.66], [3.6, 9.34, 1.4], [11.73, 0.05, 1.62], [10.27, 2.33, 1.4], [8.9, 4.66, 1.48], [7.47, 7.04, 1.65], [6.3, 9.36, 1.48], [5.58, 6.32, 12.3], [5.29, 9.48, 12.31], [2.83, 7.48, 12.36], [4.6, 7.81, 12.37], [11.24, 1.22, 12.4], [6.75, 1.38, 12.4], [2.19, 9.05, 12.4], [-0.98, 9.94, 12.26], [5.04, 1.5, 12.36], [-3.52, 10.4, 12.31], [-2.1, 11.4, 12.35], [4.47, 4.97, 12.27], [0.16, 5.28, 12.28], [1.88, 1.45, 12.18], [-1.17, 2.58, 12.34], [-1.57, 5.57, 12.3], [9.35, 3.63, 12.3], [11.11, 3.95, 12.36], [-2.5, 8.95, 12.47], [7.0, 9.21, 12.43], [8.62, 5.2, 12.26], [7.87, 1.37, 13.67], [1.62, 9.98, 13.69], [10.7, 0.24, 13.67], [8.96, -0.02, 13.61], [2.26, 6.65, 13.78], [6.5, 6.3, 13.78], [4.75, 10.29, 13.75], [1.2, 5.27, 13.69], [1.52, 2.3, 13.68], [3.96, 4.05, 13.68], [2.24, 3.87, 13.63], [-4.45, 10.41, 13.83], [-0.14, 10.03, 13.76], [4.6, 2.43, 13.78], [7.9, 8.98, 13.86], [8.2, 6.05, 13.71], [-2.8, 7.89, 13.8], [-4.5, 7.62, 13.75], [8.9, 2.8, 13.75], [-0.2, 2.52, 13.78], [-2.0, 6.37, 13.77], [5.5, 6.31, 15.19], [5.16, 9.36, 15.19], [2.73, 7.55, 15.19], [4.47, 7.74, 15.15], [11.19, 1.03, 15.17], [6.93, 1.4, 15.17], [2.06, 9.16, 15.18], [-1.18, 10.16, 15.17], [5.19, 1.58, 15.18], [-3.97, 11.42, 15.2], [4.5, -0.04, 15.13], [4.49, 4.88, 15.15], [0.22, 5.3, 15.16], [1.99, 1.37, 15.12], [-1.22, 2.45, 15.19], [-1.52, 5.47, 15.2], [9.44, 3.65, 15.18], [11.18, 3.87, 15.16], [-2.25, 8.76, 15.21], [6.91, 9.14, 15.25], [8.7, 5.24, 15.17], [7.92, 1.4, 16.6], [1.54, 10.01, 16.6], [10.7, 0.18, 16.6], [8.96, -0.01, 16.59], [2.23, 6.71, 16.63], [6.49, 6.3, 16.63], [4.71, 10.22, 16.63], [1.2, 5.28, 16.6], [1.52, 2.24, 16.58], [3.99, 4.04, 16.59], [2.24, 3.85, 16.58], [-4.49, 10.6, 16.64], [-0.22, 10.17, 16.62], [4.71, 2.44, 16.62], [7.92, 9.16, 16.66], [8.24, 6.12, 16.61], [-2.74, 7.93, 16.65], [-4.49, 7.74, 16.63], [8.95, 2.82, 16.63], [-0.22, 2.43, 16.62], [-2.01, 6.32, 16.64], [5.52, 6.32, 18.08], [5.18, 9.36, 18.08], [2.73, 7.56, 18.07], [4.48, 7.75, 18.09], [11.21, 1.02, 18.05], [6.94, 1.43, 18.05], [2.0, 9.16, 18.05], [-1.2, 10.21, 18.08], [5.19, 1.6, 18.06], [-3.99, 11.43, 18.09], [4.48, -0.01, 18.08], [4.5, 4.89, 18.04], [0.22, 5.31, 18.04], [2.0, 1.4, 18.04], [-1.2, 2.45, 18.06], [-1.53, 5.48, 18.09], [9.45, 3.67, 18.08], [-2.24, 3.87, 18.09], [-2.22, 8.78, 18.07], [6.93, 9.19, 18.08], [8.72, 5.27, 18.05], [7.92, 1.42, 19.48], [1.52, 10.03, 19.48], [10.7, 0.18, 19.48], [8.96, -0.0, 19.51], [2.24, 6.72, 19.5], [6.51, 6.31, 19.53], [4.69, 10.21, 19.53], [1.2, 5.3, 19.48], [1.52, 2.26, 19.47], [3.99, 4.06, 19.48], [2.24, 3.87, 19.49], [-4.5, 10.59, 19.54], [-0.22, 10.22, 19.52], [4.71, 2.45, 19.49], [7.91, 9.17, 19.51], [8.26, 6.14, 19.49], [-2.73, 7.95, 19.51], [-4.48, 7.75, 19.52], [8.96, 2.84, 19.53], [-0.22, 2.45, 19.49], [-2.01, 6.35, 19.53], [-4.47, 10.89, 3.78], [0.88, 1.55, 3.76], [-0.47, 3.85, 3.82], [-1.78, 6.2, 3.79], [-3.1, 8.53, 3.75], [-1.77, 10.88, 3.79], [3.63, 1.56, 3.82], [2.24, 3.88, 3.88], [0.89, 6.23, 3.75], [-0.45, 8.53, 3.8], [0.89, 10.87, 3.78], [6.29, 1.54, 3.68], [4.94, 3.88, 3.76], [3.56, 6.25, 3.82], [2.25, 8.57, 3.68], [3.59, 10.87, 3.79], [8.96, 1.58, 3.78], [7.6, 3.89, 3.81], [6.25, 6.21, 3.78], [4.91, 8.56, 3.79], [6.28, 10.88, 3.8], [11.62, 1.56, 3.68], [10.3, 3.87, 3.8], [8.93, 6.19, 3.75], [7.61, 8.58, 3.75], [-3.13, 10.1, 5.95], [2.23, 0.79, 5.93], [0.88, 3.12, 6.02], [-0.44, 5.46, 5.92], [-1.79, 7.77, 5.96], [-0.46, 10.11, 5.96], [4.95, 0.81, 5.98], [3.59, 3.1, 6.02], [2.26, 5.46, 6.02], [0.91, 7.78, 5.96], [2.23, 10.1, 5.94], [7.62, 0.81, 5.94], [6.27, 3.11, 5.99], [4.94, 5.43, 5.93], [3.56, 7.78, 5.98], [4.93, 10.09, 5.97], [10.3, 0.79, 5.93], [8.96, 3.14, 5.99], [7.61, 5.45, 5.97], [6.28, 7.78, 5.95], [-5.82, 10.1, 5.96], [12.98, 0.8, 5.96], [11.64, 3.1, 5.99], [10.29, 5.45, 5.95], [-4.48, 7.78, 5.89], [-1.81, 9.36, 8.14], [3.54, 0.04, 8.09], [2.22, 2.33, 8.2], [0.89, 4.7, 8.17], [-0.42, 7.03, 8.12], [0.88, 9.36, 8.12], [6.28, 0.07, 8.14], [4.93, 2.36, 8.28], [3.6, 4.67, 8.18], [2.23, 7.0, 8.28], [3.56, 9.31, 8.14], [8.96, 0.04, 8.11], [7.65, 2.4, 8.2], [6.28, 4.65, 8.14], [4.92, 6.96, 8.09], [6.25, 9.28, 8.15], [4.92, 11.63, 8.12], [10.32, 2.34, 8.15], [9.0, 4.7, 8.18], [7.65, 7.04, 8.13], [-4.49, 9.31, 8.15], [0.87, 0.03, 8.09], [-0.45, 2.36, 8.27], [-1.75, 4.71, 8.08], [-3.17, 7.03, 8.13], [-0.45, 8.65, 10.34], [-1.84, 11.08, 10.25], [3.37, 1.82, 10.65], [-5.77, 11.3, 12.36], [0.76, 6.38, 10.58], [2.13, 8.65, 10.36], [0.89, 10.94, 10.3], [6.4, 1.64, 10.38], [5.05, 3.93, 10.52], [3.34, 5.91, 10.58], [4.8, 8.39, 10.29], [3.54, 10.85, 10.3], [8.99, 1.61, 10.34], [7.69, 3.94, 10.49], [6.34, 6.22, 10.18], [7.56, 8.54, 10.48], [6.17, 10.81, 10.29], [11.58, 1.43, 10.35], [10.55, 3.87, 10.27], [9.0, 6.23, 10.46], [-3.13, 8.54, 10.41], [-4.47, 10.84, 10.2], [0.79, 1.45, 10.5], [-0.04, 3.9, 10.58], [-1.81, 6.32, 10.19], [2.27, 3.86, 10.02]], "top_of_the_easiest_route_A": [[5.54, 6.32, 21.01], [5.15, 9.35, 21.0], [2.75, 7.55, 20.96], [4.5, 7.74, 21.07], [11.21, 1.06, 20.9], [6.91, 1.42, 20.9], [2.03, 9.16, 20.9], [-1.2, 10.26, 21.0], [5.16, 1.6, 20.96], [-4.02, 11.43, 21.01], [-2.27, 11.63, 21.07], [4.49, 4.95, 20.89], [0.19, 5.29, 20.89], [2.04, 1.4, 20.89], [-1.2, 2.49, 20.96], [-1.53, 5.52, 21.01], [9.48, 3.67, 21.0], [-2.23, 3.91, 21.07], [-2.25, 8.87, 20.9], [6.88, 9.14, 20.9], [8.8, 5.27, 20.9], [7.87, 1.4, 22.33], [1.57, 10.0, 22.33], [10.71, 0.25, 22.33], [8.96, 0.0, 22.29], [2.17, 6.68, 22.28], [6.59, 6.1, 22.42], [4.6, 10.22, 22.42], [1.18, 5.32, 22.3], [1.52, 2.25, 22.3], [4.01, 4.08, 22.3], [2.24, 3.88, 22.2], [-4.73, 10.64, 22.42], [-0.17, 10.3, 22.42], [4.7, 2.54, 22.28], [7.78, 9.15, 22.37], [8.34, 6.04, 22.37], [-2.68, 8.09, 22.37], [-4.48, 7.76, 22.28], [9.01, 2.75, 22.42], [-0.16, 2.42, 22.28], [-1.86, 6.54, 22.42], [-5.71, 11.63, 1.37], [-0.47, 2.35, 1.54], [-1.8, 4.59, 1.66], [-3.11, 6.84, 1.65], [-4.36, 9.4, 1.65], [3.65, 0.03, 1.66], [2.27, 2.32, 1.72], [0.87, 4.64, 1.72], [-0.51, 6.89, 1.37], [-1.77, 9.26, 1.48], [-0.43, 11.61, 1.4], [4.92, 2.31, 1.54], [3.58, 4.69, 1.72], [2.26, 6.99, 1.54], [0.9, 9.22, 1.62], [8.96, 0.0, 1.68], [7.53, 2.38, 1.62], [6.22, 4.76, 1.37], [4.87, 7.02, 1.66], [3.6, 9.34, 1.4], [11.73, 0.05, 1.62], [10.27, 2.33, 1.4], [8.9, 4.66, 1.48], [7.47, 7.04, 1.65], [6.3, 9.36, 1.48], [5.59, 6.32, 12.31], [5.3, 9.44, 12.34], [2.8, 7.45, 12.36], [4.58, 7.79, 12.37], [11.23, 1.17, 12.39], [6.79, 1.3, 12.42], [2.1, 8.98, 12.39], [-1.15, 10.05, 12.33], [5.09, 1.51, 12.39], [-4.02, 11.31, 12.33], [-2.24, 11.47, 12.39], [4.5, 4.96, 12.3], [0.14, 5.24, 12.28], [2.1, 1.32, 12.3], [-1.15, 2.52, 12.36], [-1.6, 5.5, 12.32], [9.37, 3.39, 12.38], [11.1, 3.87, 12.42], [-2.25, 8.74, 12.36], [6.98, 9.14, 12.37], [8.45, 4.86, 12.5], [7.88, 1.28, 13.73], [1.57, 9.94, 13.68], [10.7, 0.19, 13.68], [8.96, -0.09, 13.62], [2.26, 6.6, 13.78], [6.47, 6.3, 13.81], [4.75, 10.25, 13.76], [1.19, 5.22, 13.68], [1.58, 2.23, 13.69], [3.97, 4.05, 13.68], [2.24, 3.83, 13.59], [-4.47, 10.48, 13.8], [-0.18, 10.1, 13.76], [4.64, 2.44, 13.79], [7.95, 9.06, 13.74], [8.14, 5.95, 13.81], [-2.72, 7.86, 13.75], [-4.48, 7.56, 13.63], [8.95, 2.64, 13.86], [-0.16, 2.45, 13.78], [-1.99, 6.3, 13.82], [5.48, 6.3, 15.22], [5.2, 9.34, 15.18], [2.72, 7.52, 15.19], [4.46, 7.73, 15.16], [11.21, 0.99, 15.17], [6.92, 1.35, 15.2], [2.01, 9.12, 15.18], [-1.2, 10.16, 15.18], [5.18, 1.56, 15.2], [-3.98, 11.39, 15.2], [4.48, -0.05, 15.16], [4.47, 4.87, 15.17], [0.23, 5.25, 15.16], [2.01, 1.36, 15.16], [-1.19, 2.4, 15.19], [-1.51, 5.42, 15.22], [9.45, 3.58, 15.23], [11.2, 3.81, 15.18], [-2.24, 8.74, 15.18], [6.95, 9.11, 15.18], [8.7, 5.18, 15.24], [7.92, 1.36, 16.63], [1.53, 9.98, 16.6], [10.71, 0.15, 16.6], [8.96, -0.05, 16.6], [2.23, 6.69, 16.63], [6.49, 6.29, 16.65], [4.73, 10.19, 16.62], [1.2, 5.26, 16.61], [1.53, 2.22, 16.6], [3.98, 4.03, 16.61], [2.24, 3.84, 16.59], [-4.49, 10.56, 16.65], [-0.22, 10.16, 16.63], [4.71, 2.43, 16.63], [7.92, 9.13, 16.63], [8.24, 6.1, 16.64], [-2.73, 7.9, 16.62], [-4.48, 7.71, 16.6], [8.95, 2.78, 16.68], [-0.22, 2.4, 16.63], [-2.0, 6.3, 16.65], [5.52, 6.32, 18.1], [5.19, 9.34, 18.08], [2.73, 7.54, 18.07], [4.48, 7.73, 18.09], [11.22, 1.0, 18.04], [6.94, 1.4, 18.07], [2.0, 9.14, 18.05], [-1.2, 10.19, 18.08], [5.19, 1.58, 18.07], [-3.99, 11.42, 18.09], [4.47, -0.03, 18.09], [4.49, 4.88, 18.05], [0.22, 5.29, 18.05], [2.0, 1.38, 18.05], [-1.2, 2.43, 18.06], [-1.53, 5.46, 18.1], [9.45, 3.66, 18.1], [-2.24, 3.85, 18.1], [-2.23, 8.76, 18.05], [6.94, 9.17, 18.06], [8.72, 5.26, 18.08], [7.93, 1.41, 19.49], [1.52, 10.02, 19.48], [10.71, 0.17, 19.48], [8.96, -0.01, 19.51], [2.24, 6.72, 19.5], [6.51, 6.31, 19.54], [4.7, 10.2, 19.52], [1.2, 5.29, 19.48], [1.52, 2.26, 19.48], [3.99, 4.05, 19.48], [2.24, 3.87, 19.49], [-4.5, 10.59, 19.54], [-0.22, 10.21, 19.52], [4.7, 2.45, 19.5], [7.91, 9.16, 19.5], [8.25, 6.14, 19.5], [-2.73, 7.95, 19.5], [-4.48, 7.75, 19.52], [8.96, 2.82, 19.55], [-0.22, 2.44, 19.5], [-2.01, 6.35, 19.54], [-4.47, 10.9, 3.78], [0.88, 1.56, 3.76], [-0.47, 3.86, 3.83], [-1.77, 6.21, 3.78], [-3.09, 8.55, 3.73], [-1.77, 10.9, 3.8], [3.63, 1.57, 3.82], [2.24, 3.9, 3.88], [0.88, 6.24, 3.76], [-0.44, 8.55, 3.79], [0.89, 10.89, 3.79], [6.28, 1.56, 3.69], [4.95, 3.9, 3.77], [3.55, 6.26, 3.82], [2.25, 8.58, 3.69], [3.59, 10.9, 3.8], [8.96, 1.59, 3.79], [7.6, 3.9, 3.8], [6.24, 6.22, 3.77], [4.88, 8.59, 3.75], [6.29, 10.89, 3.79], [11.62, 1.57, 3.68], [10.3, 3.88, 3.8], [8.93, 6.2, 3.73], [7.6, 8.6, 3.72], [-3.12, 10.11, 5.95], [2.23, 0.82, 5.95], [0.88, 3.14, 6.02], [-0.42, 5.47, 5.95], [-1.76, 7.81, 5.91], [-0.44, 10.13, 5.98], [4.96, 0.82, 5.98], [3.59, 3.11, 6.02], [2.25, 5.48, 6.01], [0.92, 7.81, 5.96], [2.22, 10.12, 5.95], [7.62, 0.83, 5.95], [6.28, 3.12, 6.0], [4.92, 5.44, 5.95], [3.56, 7.82, 5.98], [4.92, 10.13, 5.96], [10.3, 0.82, 5.96], [8.96, 3.15, 5.98], [7.6, 5.46, 5.93], [6.22, 7.84, 5.86], [-5.81, 10.12, 5.96], [12.98, 0.82, 5.96], [11.64, 3.12, 6.0], [10.3, 5.46, 5.94], [-4.47, 7.8, 5.82], [-1.79, 9.4, 8.16], [3.57, 0.07, 8.09], [2.24, 2.36, 8.18], [0.91, 4.71, 8.17], [-0.42, 7.05, 8.11], [0.86, 9.38, 8.18], [6.29, 0.1, 8.15], [4.93, 2.38, 8.29], [3.59, 4.68, 8.15], [2.23, 7.02, 8.26], [3.54, 9.35, 8.15], [8.96, 0.08, 8.14], [7.67, 2.43, 8.22], [6.28, 4.66, 8.17], [4.9, 7.0, 8.09], [6.22, 9.35, 8.14], [4.92, 11.67, 8.14], [10.32, 2.39, 8.18], [8.99, 4.75, 8.21], [7.52, 7.05, 7.93], [-4.48, 9.33, 8.1], [0.88, 0.05, 8.12], [-0.42, 2.37, 8.27], [-1.73, 4.71, 8.11], [-3.08, 7.05, 8.02], [-0.46, 8.66, 10.38], [-1.82, 11.09, 10.3], [3.56, 1.75, 10.54], [2.26, 3.92, 10.3], [0.83, 6.27, 10.54], [2.14, 8.69, 10.36], [0.89, 11.0, 10.33], [6.42, 1.74, 10.42], [4.98, 4.02, 10.49], [3.47, 6.17, 10.46], [4.82, 8.49, 10.3], [3.56, 10.9, 10.3], [9.03, 1.69, 10.44], [7.71, 4.08, 10.57], [6.39, 6.28, 10.19], [7.55, 8.62, 10.49], [6.23, 10.88, 10.33], [11.64, 1.48, 10.34], [10.46, 3.98, 10.33], [9.43, 6.37, 11.59], [-3.1, 8.62, 10.47], [-4.51, 10.85, 10.17], [0.94, 1.5, 10.54], [-0.28, 3.87, 10.53], [-1.74, 6.33, 10.18], [8.83, 6.85, 9.64]]}, "run_times": ["search for forms and paths on the learned potential PET-MAD, 36 runs (107 to 294 atoms): 2 to 1,908 s each on 8 vCPUs (AMD EPYC, AMD EPYC 9755, Intel Xeon).", "search for forms and paths on the learned potential PET-MAD, 3 runs (292 to 294 atoms): 35 to 24,418 s each on 16 vCPUs (AMD EPYC, AMD EPYC 9755).", "r²SCAN relaxations of forms, paths and saddles in the DFT code, 61 runs (292 to 294 atoms): 179 to 5,143 s each on 16 vCPUs (AMD EPYC, AMD EPYC 9755, Intel Xeon, Intel Xeon 6975P-C, Intel Xeon Platinum 8488C).", "r²SCAN single point, with a search for lower electronic states, in the DFT code, 17 runs (107 to 294 atoms): 36 to 120 s each on one H100.", "PBEsol stresses of the perfect crystal, for its lattice, in the DFT code (1 atoms): 6 s on 16 vCPUs (AMD EPYC).", "PBEsol single point, with a search for lower electronic states, in the DFT code, 11 runs (107 to 294 atoms): 21 to 49 s each on one H100.", "RPBE stresses of the perfect crystal, for its lattice, in the DFT code (1 atoms): 5 s on 16 vCPUs (AMD EPYC).", "RPBE single point, with a search for lower electronic states, in the DFT code, 11 runs (107 to 294 atoms): 23 to 55 s each on one H100.", "force constants on the learned potential PET-MAD, from which DFT's optimiser starts (294 atoms): 109 s on 8 vCPUs (AMD EPYC 9755).", "r²SCAN relaxations of forms, paths and saddles in the DFT code (294 atoms): 21 s on one H100.", "r²SCAN single point, with a search for lower electronic states, in the DFT code (293 atoms): 112 s on one H200.", "PBEsol single point, with a search for lower electronic states, in the DFT code, 2 runs (108 to 293 atoms): 21 to 47 s each on one H200.", "RPBE single point, with a search for lower electronic states, in the DFT code, 2 runs (108 to 293 atoms): 22 to 56 s each on one H200.", "r²SCAN relaxations of forms, paths and saddles in the DFT code, 11 runs (107 to 109 atoms): 195 to 2,168 s each on 8 vCPUs (AMD EPYC, Intel Xeon)."]}